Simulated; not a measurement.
{"material": "I4/m Ga₂Te₅(100) on R-3m TlBiTe₂(0001)", "family": "junctions of semiconductors and insulators", "design": {"substrate": "TlBiTe2", "film": "Ga2Te5", "fit": 1}, "method": "One abrupt interface between two stoichiometric slabs in vacuum, at 0 K, with the film strained to the substrate. Indices are on the axes of each space group's standard setting. Each crystal was relaxed beforehand in r²SCAN+rVV10 in VASP. The learned potential PET-MAD ranked its faces and endings, and with D3 chose the arrangement, and but for magnetic metals and some other magnets set the film's thinning and inner displacements and each slab's far face, which DFT holds as they are. r²SCAN+rVV10 in our DFT code (PAW, 480 eV, dipole correction) relaxed up to 6 Å on each side of the interface, and the same atoms of each slab alone, for up to three pairs of endings. The values are those of the pair with the highest work of separation less the cost of its two cuts, which is the potential's less what the bare slabs gain in DFT. Band edges are those of the unstrained bulk crystals in HSE06, plus any spin–orbit shift, lined up by the atoms' potentials in each slab's middle, and followed to the interface along any field there. The spin–orbit shifts of TlBiTe₂ and Ga₂Te₅ are HSE06's own, on that build. They're how far the whole zone's edges move, against the mean potential, when the coupling is turned on.", "check_against_measurements": {"summary": "The valence offsets were compared with published measurements on 103 pairs, whatever face was measured, and the conduction offsets on 40, many of them derived from measured gaps. They were 0.91 and 0.93 eV off (root mean square). Half of the valence offsets were within 0.38 eV, but 19 missed by over 1 eV, and the worst by 3.9 eV. Sorted afterwards, those with a face that is said to be made neutral by a partly filled plane, or with a warning of a field, did no better than predicting no change, and those with a gap of over 6 eV were about 1.2 eV off. The work and the dipole are unchecked. About a fifth of the library was added after this comparison: most of its magnets, ordered alloys and semimetals, every crystal of over 24 atoms, and those with Pr, Nd or a noble gas.", "properties": {"valence offset": {"bar": "missed, with a mean error in a change of 0.92 eV, against a bar of 0.35 and 1.76 for predicting no change", "least_change_taken_as_resolved": "0.95 eV"}, "conduction offset": {"bar": "missed, with a mean error in a change of 0.70 eV, against a bar of 0.35 and 1.42 for predicting no change", "least_change_taken_as_resolved": "0.95 eV"}}}, "known_limit": "Our DFT code often warns that a k-mesh, which is shifted off Γ, lacks the crystal's symmetry. For 107 bulk crystals with that warning, the HSE06 gaps were within 0.1 eV of VASP's. Its effect on the slabs is untested.", "warnings": ["Nothing tests how far the two crystals would react in time, or whether this interface could be grown. Other faces, endings or oxygen contents can give very different values."], "caution": "Some of these results are doubtful; see the notes after them.", "substrate": {"formula": "TlBiTe2", "space_group": "R-3m", "lattice_lengths_A": [4.532, 4.532, 23.408], "face": "(0001)", "cells_in_the_ending": 2, "outer_planes_before_relaxing": "Tl, Te₂ at 2.1 Å", "on_the_relaxed_bare_face": "each element's outermost atom lies at a depth of 0.0 Å for Tl, 1.8 Å for Te and 3.5 Å for Bi", "hse06_gap_eV": null, "r2scan_rvv10_gap_without_spin_orbit_coupling_eV": 0.53, "spin_orbit_coupling_included": true, "bare_ionisation_energy_eV": null, "bare_electron_affinity_eV": null}, "film": {"formula": "Ga2Te5", "space_group": "I4/m", "lattice_lengths_A": [8.016, 8.016, 6.861], "face": "(100)", "cells_in_the_ending": 1, "outer_planes_before_relaxing": "Te₂, Ga₂Te at 1.5 Å, Te₂ at 2.9 Å", "on_the_relaxed_bare_face": "each element's outermost atom lies at a depth of 0.0 Å for Te and 1.4 Å for Ga", "note": "The lattice lengths are the unstrained crystal's, and the bare levels the strained film's.", "hse06_gap_eV": 1.44, "r2scan_rvv10_gap_without_spin_orbit_coupling_eV": 1.18, "spin_orbit_coupling_included": true, "bare_ionisation_energy_eV": 5.86, "bare_electron_affinity_eV": 4.42}, "fit": "2 cells of Ga₂Te₅(100) on 6 of TlBiTe₂(0001), with [010] along [1-100], in 106.7 Å² and 156 atoms; the film is strained by −0.9% and −2.1% in the plane and +0.7% along its normal", "values": {"valence_offset_eV": null, "conduction_offset_eV": null, "work_of_separation_J_per_m2": 0.33, "shortest_distance_across_A": 3.27, "interface_dipole_eV": 0.55, "alignment": null}, "standard_errors": {"valence_offset_eV": null, "conduction_offset_eV": null, "interface_dipole_eV": 0.2}, "definitions": {"valence_offset_eV": "The film's valence edge less the substrate's.", "conduction_offset_eV": "The film's conduction edge less the substrate's.", "work_of_separation_J_per_m2": "The energy to part the interface into two relaxed slabs, with the film still strained.", "shortest_distance_across_A": "The shortest distance between an atom of the substrate and one of the film.", "interface_dipole_eV": "How far joining raises the film's levels against the substrate's, from where a common vacuum level puts them.", "standard_errors": "Rough allowances for tied endings, a field in a slab, charge in r²SCAN's bands or a semimetal's gap on the k-mesh. They aren't statistical, and leave out the method's own error."}, "search": ["the learned potential PET-MAD, with D3's dispersion, relaxed 32 placings, and has a work of separation of 0.41 J/m² for this one", "TlBiTe₂(0001) is made neutral by a partly filled outer plane, and ends, before relaxing and in 2 cells of its face, in Tl, Te₂ at 2.1 Å", "Ga₂Te₅ ends, before relaxing and in one cell of its face, in Te₂, Ga₂Te at 1.5 Å, Te₂ at 2.9 Å"], "other_endings": [], "bonding": "shortest distance across 3.27 Å (Te–Tl, the film's atom first); contacts within 1.17 times their covalent radii and 0.7 Å of both atoms' shortest: Te–Tl 0.9 per nm² at 3.27 Å", "structure": {"cell_A": [[-6.797, -3.924, 0.0], [6.797, -11.773, 0.0], [0.0, 0.0, 60.48]], "symbols": "Tl Te Te Bi Bi Te Te Tl Tl Te Te Bi Bi Te Te Tl Tl Te Te Bi Bi Te Te Tl Tl Te Te Bi Bi Te Te Tl Tl Te Te Bi Bi Te Te Tl Tl Te Te Bi Bi Te Te Tl Tl Te Te Bi Bi Te Te Tl Tl Te Te Bi Bi Te Te Tl Tl Te Te Bi Bi Te Te Tl Te Te Ga Ga Te Te Te Te Te Ga Ga Te Te Te Te Te Ga Ga Te Te Te Te Te Ga Ga Te Te Te Te Te Ga Ga Te Te Te Te Te Ga Ga Te Te Te Te Te Ga Ga Te Te Te Te Te Ga Ga Te Te Te Te Te Ga Ga Te Te Te Te Te Ga Ga Te Te Te Te Te Ga Ga Te Te Te Te Te Ga Ga Te Te Te", "substrate_atoms": 72, "positions_from_the_learned_potential_A": [[-0.01, -7.86, 6.63], [-2.28, -9.16, 8.5], [0.01, -5.23, 8.51], [2.25, -6.55, 10.38], [-2.29, -6.56, 10.2], [-0.0, -7.85, 12.07], [2.27, -3.92, 12.07], [0.0, -5.23, 14.2], [-2.27, -9.16, 14.2], [-2.27, -6.54, 16.34], [2.27, -6.54, 16.34], [-4.53, -7.85, 18.11], [0.0, -7.85, 18.11], [-0.0, -5.23, 19.88], [-2.27, -9.16, 19.88], [2.27, -6.54, 22.01], [-2.27, -6.54, 22.01], [-0.06, -7.86, 24.08], [-4.48, -7.89, 24.03], [-2.26, -9.23, 25.99], [0.05, -5.26, 25.85], [2.19, -6.59, 27.63], [-2.28, -6.47, 27.55], [-0.49, -7.16, 30.23], [-2.27, -3.94, 6.63], [-4.55, -5.24, 8.5], [-2.25, -1.3, 8.51], [-0.01, -2.63, 10.38], [-4.56, -2.63, 10.2], [-2.27, -3.92, 12.07], [-0.0, -0.0, 12.07], [-2.27, -1.31, 14.2], [-4.53, -5.23, 14.2], [-4.53, -2.62, 16.34], [0.0, -2.62, 16.34], [-6.8, -3.92, 18.11], [-2.27, -3.92, 18.11], [-2.27, -1.31, 19.88], [-4.53, -5.23, 19.88], [0.0, -2.62, 22.01], [-4.53, -2.62, 22.01], [-2.21, -3.89, 23.96], [-0.01, -15.63, 24.03], [-4.54, -5.24, 25.66], [4.53, -13.02, 25.85], [0.13, -2.54, 27.48], [-4.47, -2.66, 27.55], [-4.55, -5.24, 29.55], [2.26, -11.78, 6.63], [-0.02, -13.09, 8.5], [2.28, -9.15, 8.51], [4.52, -10.48, 10.38], [-0.03, -10.48, 10.2], [2.27, -11.77, 12.07], [4.53, -7.85, 12.07], [2.27, -9.16, 14.2], [0.0, -13.08, 14.2], [0.0, -10.47, 16.34], [4.53, -10.47, 16.34], [-2.27, -11.77, 18.11], [2.27, -11.77, 18.11], [2.27, -9.16, 19.88], [-0.0, -13.08, 19.88], [4.53, -10.47, 22.01], [0.0, -10.47, 22.01], [2.23, -11.81, 24.07], [4.52, -7.85, 24.14], [-0.05, -13.03, 25.99], [2.21, -9.19, 26.0], [4.44, -10.5, 27.63], [-0.01, -10.46, 27.8], [2.61, -12.52, 30.23], [-0.47, -6.79, 53.82], [-4.65, -5.27, 53.85], [-2.59, -6.0, 52.48], [-0.85, -9.02, 52.47], [1.72, -5.52, 52.16], [1.34, -9.66, 51.08], [-2.73, -8.09, 50.81], [-5.53, -5.77, 49.92], [0.5, -6.22, 49.76], [2.7, -6.92, 48.4], [1.02, -3.97, 48.42], [-3.24, -4.46, 48.4], [-3.66, -8.63, 47.03], [-0.97, -3.17, 46.88], [-0.41, -6.73, 45.89], [-4.52, -5.2, 45.75], [-2.4, -5.94, 44.36], [-0.68, -8.87, 44.38], [1.86, -5.44, 44.37], [-1.96, -3.72, 42.99], [-2.67, -8.07, 42.85], [-5.51, -5.75, 41.86], [0.58, -6.18, 41.72], [2.7, -6.92, 40.33], [1.02, -3.97, 40.35], [-3.24, -4.46, 40.33], [-3.66, -8.63, 38.96], [-0.97, -3.17, 38.81], [-0.41, -6.73, 37.82], [-4.52, -5.2, 37.68], [-2.4, -5.94, 36.29], [-0.68, -8.87, 36.31], [1.86, -5.44, 36.3], [-1.87, -3.67, 34.99], [-2.64, -8.04, 34.75], [-5.48, -5.75, 33.9], [0.66, -6.16, 33.54], [2.9, -6.76, 32.25], [1.19, -3.9, 32.27], [-3.11, -4.37, 32.53], [-3.61, -8.57, 30.77], [-0.96, -3.15, 30.85], [2.93, -12.68, 53.82], [-1.25, -11.16, 53.85], [0.81, -11.88, 52.48], [-4.25, -3.14, 52.47], [5.11, -11.4, 52.16], [-2.06, -3.78, 51.08], [0.67, -13.97, 50.81], [-2.13, -11.65, 49.92], [3.9, -12.11, 49.76], [-0.7, -1.03, 48.4], [4.42, -9.85, 48.42], [0.16, -10.35, 48.4], [-0.26, -14.51, 47.03], [2.43, -9.06, 46.88], [2.99, -12.62, 45.89], [-1.12, -11.08, 45.75], [1.0, -11.82, 44.36], [-4.08, -2.99, 44.38], [5.26, -11.33, 44.37], [1.44, -9.61, 42.99], [0.73, -13.96, 42.85], [-2.11, -11.64, 41.86], [3.97, -12.06, 41.72], [-0.7, -1.03, 40.33], [4.42, -9.85, 40.35], [0.16, -10.35, 40.33], [-0.26, -14.51, 38.96], [2.43, -9.06, 38.81], [2.99, -12.62, 37.82], [-1.12, -11.08, 37.68], [1.0, -11.82, 36.29], [-4.08, -2.99, 36.31], [5.26, -11.33, 36.3], [1.5, -9.58, 34.9], [0.76, -13.94, 34.76], [-2.0, -11.59, 33.85], [4.04, -12.01, 33.55], [-0.54, -0.92, 32.27], [4.64, -9.77, 32.26], [0.34, -10.24, 32.41], [-0.18, -14.51, 30.78], [2.6, -8.95, 30.77]], "relaxed_positions_A": [[-0.01, -7.86, 6.63], [-2.28, -9.16, 8.5], [0.01, -5.23, 8.51], [2.25, -6.55, 10.38], [-2.29, -6.56, 10.2], [0.0, -7.85, 12.07], [2.27, -3.92, 12.07], [0.0, -5.23, 14.2], [-2.27, -9.16, 14.2], [-2.27, -6.54, 16.34], [2.27, -6.54, 16.34], [-4.53, -7.85, 18.11], [0.0, -7.85, 18.11], [0.0, -5.23, 19.88], [-2.27, -9.16, 19.88], [2.27, -6.54, 22.01], [-2.27, -6.54, 22.01], [-0.04, -7.86, 24.17], [-4.46, -7.91, 24.12], [-2.25, -9.23, 26.02], [0.06, -5.26, 25.88], [2.2, -6.59, 27.68], [-2.3, -6.44, 27.62], [-0.3, -7.05, 29.96], [-2.27, -3.94, 6.63], [-4.55, -5.24, 8.5], [-2.25, -1.3, 8.51], [-0.01, -2.63, 10.38], [-4.56, -2.63, 10.2], [-2.27, -3.92, 12.07], [0.0, 0.0, 12.07], [-2.27, -1.31, 14.2], [-4.53, -5.23, 14.2], [-4.53, -2.62, 16.34], [0.0, -2.62, 16.34], [-6.8, -3.92, 18.11], [-2.27, -3.92, 18.11], [-2.27, -1.31, 19.88], [-4.53, -5.23, 19.88], [0.0, -2.62, 22.01], [-4.53, -2.62, 22.01], [-2.19, -3.88, 24.05], [-0.02, -15.61, 24.12], [-4.55, -5.24, 25.67], [4.54, -13.01, 25.88], [0.16, -2.52, 27.58], [-4.47, -2.68, 27.62], [-4.51, -5.21, 29.55], [2.26, -11.78, 6.63], [-0.02, -13.09, 8.5], [2.28, -9.15, 8.51], [4.52, -10.48, 10.38], [-0.03, -10.48, 10.2], [2.27, -11.77, 12.07], [4.53, -7.85, 12.07], [2.27, -9.16, 14.2], [0.0, -13.08, 14.2], [0.0, -10.47, 16.34], [4.53, -10.47, 16.34], [-2.27, -11.77, 18.11], [2.27, -11.77, 18.11], [2.27, -9.16, 19.88], [0.0, -13.08, 19.88], [4.53, -10.47, 22.01], [0.0, -10.47, 22.01], [2.24, -11.8, 24.17], [4.53, -7.84, 24.24], [-0.05, -13.02, 26.02], [2.2, -9.19, 26.07], [4.46, -10.49, 27.68], [-0.01, -10.47, 27.9], [2.78, -12.41, 29.96], [-0.49, -6.8, 53.8], [-4.66, -5.29, 53.82], [-2.61, -6.01, 52.45], [-0.87, -9.04, 52.45], [1.7, -5.53, 52.13], [1.32, -9.68, 51.06], [-2.75, -8.1, 50.79], [-5.54, -5.78, 49.9], [0.49, -6.24, 49.74], [2.68, -6.93, 48.37], [1.0, -3.98, 48.39], [-3.26, -4.48, 48.38], [-3.67, -8.64, 47.0], [-0.99, -3.18, 46.86], [-0.43, -6.75, 45.87], [-4.54, -5.21, 45.73], [-2.42, -5.95, 44.34], [-0.7, -8.89, 44.36], [1.84, -5.46, 44.34], [-1.98, -3.74, 42.97], [-2.69, -8.09, 42.82], [-5.52, -5.76, 41.83], [0.56, -6.19, 41.7], [2.68, -6.93, 40.3], [1.0, -3.98, 40.32], [-3.26, -4.48, 40.31], [-3.67, -8.64, 38.93], [-0.99, -3.18, 38.79], [-0.43, -6.75, 37.8], [-4.54, -5.21, 37.66], [-2.42, -5.95, 36.27], [-0.7, -8.89, 36.29], [1.84, -5.46, 36.27], [-1.92, -3.71, 34.95], [-2.67, -8.07, 34.75], [-5.53, -5.79, 33.91], [0.63, -6.19, 33.6], [2.86, -6.77, 32.25], [1.13, -3.93, 32.27], [-3.19, -4.43, 32.43], [-3.62, -8.54, 30.85], [-1.03, -3.19, 30.85], [2.91, -12.69, 53.8], [-1.27, -11.18, 53.82], [0.79, -11.9, 52.45], [-4.27, -3.15, 52.45], [5.1, -11.42, 52.13], [-2.08, -3.79, 51.06], [0.65, -13.99, 50.79], [-2.14, -11.67, 49.9], [3.89, -12.12, 49.74], [-0.72, -1.05, 48.37], [4.4, -9.87, 48.39], [0.14, -10.36, 48.38], [-0.28, -14.53, 47.0], [2.41, -9.07, 46.86], [2.97, -12.63, 45.87], [-1.14, -11.1, 45.73], [0.98, -11.84, 44.34], [-4.1, -3.0, 44.36], [5.24, -11.34, 44.34], [1.42, -9.62, 42.97], [0.71, -13.98, 42.82], [-2.12, -11.65, 41.83], [3.96, -12.08, 41.7], [-0.72, -1.05, 40.3], [4.4, -9.87, 40.32], [0.14, -10.36, 40.31], [-0.28, -14.53, 38.93], [2.41, -9.07, 38.79], [2.97, -12.63, 37.8], [-1.14, -11.1, 37.66], [0.98, -11.84, 36.27], [-4.1, -3.0, 36.29], [5.24, -11.34, 36.27], [1.48, -9.59, 34.89], [0.73, -13.96, 34.75], [-2.03, -11.62, 33.83], [4.0, -12.03, 33.6], [-0.59, -0.96, 32.28], [4.61, -9.81, 32.25], [0.35, -10.24, 32.41], [-0.15, -14.54, 30.85], [2.54, -8.98, 30.8]], "largest_force_eV_per_A": 0.059}, "notes_on_the_results": {"warnings": ["TlBiTe₂'s bare levels, and so the dipole, are those of its partly filled plane, and may be far from a real surface's. So may the line-up, where the crystals hardly bond.", "Over the whole zone, and with spin–orbit coupling, HSE06 leaves TlBiTe₂ next to no gap, so it has no band edges to line up.", "The joined cell has rearranged, moving an atom of Tl in TlBiTe₂ by 2.6 Å, and another search could end elsewhere.", "The comparison with measurements had no search of the whole zone, and took every spin–orbit shift from r²SCAN, so it doesn't test how the edges of Ga₂Te₅ are found here."], "why_null": "Values of hse06_gap_eV, bare_ionisation_energy_eV, bare_electron_affinity_eV, valence_offset_eV, conduction_offset_eV and alignment that aren't known to be sound are left out."}, "run_times": ["structure search with the learned potential PET-MAD and D3 (156 atoms): 287 s on 16 vCPUs (AMD EPYC).", "r²SCAN+rVV10 potentials and edges of a bulk crystal in our DFT code, 2 runs (4 to 7 atoms): 7 s each on 16 vCPUs (AMD EPYC, Intel Xeon).", "HSE06 band edges of a bulk crystal in our DFT code, 2 runs (4 to 7 atoms): 8 to 13 s each on 16 vCPUs (AMD EPYC, Intel Xeon).", "r²SCAN+rVV10 relaxation of a slab in our DFT code, 3 runs (72 to 156 atoms): 70 to 921 s each on 16 vCPUs (AMD EPYC, Intel Xeon).", "r²SCAN+rVV10 single point of a slab in our DFT code, 3 runs (72 to 156 atoms): 66 to 588 s each on 16 vCPUs (AMD EPYC, Intel Xeon).", "HSE06 band edges of TlBiTe₂, at listed points and over the zone, in our DFT code (4 atoms): 13 s on 16 vCPUs (AMD EPYC).", "HSE06 band edges of TlBiTe₂ over the zone, without and with spin–orbit coupling, each started from r²SCAN, in our DFT code (4 atoms): 220 s on 16 vCPUs (Intel Xeon).", "HSE06 band edges of Ga₂Te₅, at listed points and over the zone, in our DFT code (7 atoms): 18 s on 16 vCPUs (Intel Xeon).", "HSE06 band edges of Ga₂Te₅ over the zone, without and with spin–orbit coupling, each started from r²SCAN, in our DFT code (7 atoms): 91 s on 16 vCPUs (Intel Xeon)."]}